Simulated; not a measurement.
{"material": "C2/m Ga₂O₃(100) on Immm Na₂PtO₂(001)", "family": "junctions of semiconductors and insulators", "design": {"substrate": "Na2PtO2", "film": "Ga2O3", "fit": 1}, "method": "One abrupt interface between two stoichiometric slabs in vacuum, at 0 K, with the film strained to the substrate. Indices are on the axes of each space group's standard setting. Each crystal was relaxed beforehand in r²SCAN+rVV10 in VASP. The learned potential PET-MAD ranked its faces and endings, and with D3 chose the arrangement, and but for magnetic metals and some other magnets set the film's thinning and inner displacements and each slab's far face, which DFT holds as they are. r²SCAN+rVV10 in our DFT code (PAW, 480 eV, dipole correction) relaxed up to 6 Å on each side of the interface, and the same atoms of each slab alone, for up to three pairs of endings. The values are those of the pair with the highest work of separation less the cost of its two cuts, which is the potential's less what the bare slabs gain in DFT. Band edges are those of the unstrained bulk crystals in HSE06, plus any spin–orbit shift from r²SCAN in VASP, lined up by the atoms' potentials in each slab's middle, and followed to the interface along any field there.", "check_against_measurements": {"summary": "The valence offsets were compared with published measurements on 103 pairs, whatever face was measured, and the conduction offsets on 40, many of them derived from measured gaps. They were 0.91 and 0.93 eV off (root mean square). Half of the valence offsets were within 0.38 eV, but 19 missed by over 1 eV, and the worst by 3.9 eV. Sorted afterwards, those with a face that is said to be made neutral by a partly filled plane, or with a warning of a field, did no better than predicting no change, and those with a gap of over 6 eV were about 1.2 eV off. The work and the dipole are unchecked. About a fifth of the library was added after this comparison: most of its magnets, ordered alloys and semimetals, every crystal of over 24 atoms, and those with Pr, Nd or a noble gas.", "properties": {"valence offset": {"bar": "missed, with a mean error in a change of 0.92 eV, against a bar of 0.35 and 1.76 for predicting no change", "least_change_taken_as_resolved": "0.95 eV"}, "conduction offset": {"bar": "missed, with a mean error in a change of 0.70 eV, against a bar of 0.35 and 1.42 for predicting no change", "least_change_taken_as_resolved": "0.95 eV"}}}, "known_limit": "Our DFT code often warns that a k-mesh, which is shifted off Γ, lacks the crystal's symmetry. For 107 bulk crystals with that warning, the HSE06 gaps were within 0.1 eV of VASP's. Its effect on the slabs is untested.", "warnings": ["Nothing tests how far the two crystals would react in time, or whether this interface could be grown. Other faces, endings or oxygen contents can give very different values."], "caution": "Some of these results are doubtful; see the notes after them.", "substrate": {"formula": "Na2PtO2", "space_group": "Immm", "lattice_lengths_A": [3.136, 4.539, 9.351], "face": "(001)", "cells_in_the_ending": 1, "outer_planes_before_relaxing": "Na, O at 0.3 Å, Pt at 1.6 Å, O at 3.0 Å", "on_the_relaxed_bare_face": "each element's outermost atom lies at a depth of 0.0 Å for Na, 0.1 Å for O and 1.5 Å for Pt", "hse06_gap_eV": 3.19, "r2scan_rvv10_gap_without_spin_orbit_coupling_eV": 1.97, "spin_orbit_coupling_included": true, "bare_ionisation_energy_eV": 3.63, "bare_electron_affinity_eV": 0.44}, "film": {"formula": "Ga2O3", "space_group": "C2/m", "lattice_lengths_A": [12.235, 3.04, 5.807], "face": "(100)", "cells_in_the_ending": 1, "outer_planes_before_relaxing": "GaO₂, Ga at 1.0 Å, O₂ at 2.1 Å", "on_the_relaxed_bare_face": "each element's outermost atom lies at a depth of 0.0 Å for O and 0.2 Å for Ga", "note": "The lattice lengths are the unstrained crystal's, and the bare levels the strained film's.", "hse06_gap_eV": 4.17, "r2scan_rvv10_gap_without_spin_orbit_coupling_eV": 2.97, "spin_orbit_coupling_included": true, "bare_ionisation_energy_eV": 8.0, "bare_electron_affinity_eV": 3.84}, "fit": "3 cells of Ga₂O₃(100) on 4 of Na₂PtO₂(001), with [010] along [100], in 56.9 Å² and 200 atoms; the film is strained by +4.2% and +3.2% in the plane and −3.8% along its normal", "values": {"valence_offset_eV": -2.67, "conduction_offset_eV": -1.69, "work_of_separation_J_per_m2": 1.14, "shortest_distance_across_A": 1.96, "interface_dipole_eV": 1.71, "alignment": "staggered (type II), with the lower conduction edge in Ga₂O₃ and the higher valence edge in Na₂PtO₂"}, "standard_errors": {}, "definitions": {"valence_offset_eV": "The film's valence edge less the substrate's.", "conduction_offset_eV": "The film's conduction edge less the substrate's.", "work_of_separation_J_per_m2": "The energy to part the interface into two relaxed slabs, with the film still strained.", "shortest_distance_across_A": "The shortest distance between an atom of the substrate and one of the film.", "interface_dipole_eV": "How far joining raises the film's levels against the substrate's, from where a common vacuum level puts them."}, "search": ["the learned potential PET-MAD, with D3's dispersion, relaxed 32 placings, and has a work of separation of 1.27 J/m² for this one", "Na₂PtO₂ ends, before relaxing and in one cell of its face, in Na, O at 0.3 Å, Pt at 1.6 Å, O at 3.0 Å", "Ga₂O₃ ends, before relaxing and in one cell of its face, in GaO₂, Ga at 1.0 Å, O₂ at 2.1 Å"], "other_endings": [], "bonding": "shortest distance across 1.96 Å (Ga–O, the film's atom first); contacts within 1.17 times their covalent radii and 0.7 Å of both atoms' shortest: Ga–O 3.5 per nm² at 1.96 Å, O–Na 10.5 per nm² at 2.46–2.51 Å, Ga–Na 7.0 per nm² at 2.90–3.12 Å", "structure": {"cell_A": [[3.136, 0.0, 0.0], [0.0, 18.155, 0.0], [0.0, 0.0, 53.76]], "symbols": "Na O Pt O Na Na O Pt O Na Na O Pt O Na Na O Pt O Na Na O Pt O Na Na O Pt O Na Na O Pt O Na Na O Pt O Na Na O Pt O Na Na O Pt O Na Na O Pt O Na Na O Pt O Na Na O Pt O Na Na O Pt O Na Na O Pt O Na Na O Pt O Na O O Ga Ga O O Ga Ga O O O O Ga Ga O O Ga Ga O O O O Ga Ga O O Ga Ga O O O O Ga Ga O O Ga Ga O O O O Ga Ga O O Ga Ga O O O O Ga Ga O O Ga Ga O O O O Ga Ga O O Ga Ga O O O O Ga Ga O O Ga Ga O O O O Ga Ga O O Ga Ga O O O O Ga Ga O O Ga Ga O O O O Ga Ga O O Ga Ga O O O O Ga Ga O O Ga Ga O O", "substrate_atoms": 80, "positions_from_the_learned_potential_A": [[3.14, 4.55, 6.84], [0.0, 2.28, 7.02], [1.57, 2.27, 8.32], [0.01, 2.27, 9.65], [3.13, 0.0, 10.03], [1.57, 2.27, 11.38], [1.57, 4.54, 11.74], [0.0, 4.54, 13.06], [1.57, 4.54, 14.38], [1.57, 2.27, 14.71], [3.14, 4.54, 16.09], [0.0, 2.27, 16.41], [1.57, 2.27, 17.74], [3.14, 2.27, 19.03], [3.13, 18.13, 19.26], [1.57, 2.27, 20.75], [1.57, 4.63, 20.89], [3.13, 0.11, 22.17], [1.56, 0.47, 23.4], [3.13, 2.26, 23.96], [3.14, 9.09, 6.84], [0.0, 6.82, 7.02], [1.57, 6.81, 8.32], [0.01, 6.81, 9.65], [3.13, 4.54, 10.03], [1.57, 6.81, 11.38], [1.57, 9.08, 11.74], [0.0, 9.08, 13.06], [1.57, 9.08, 14.38], [1.57, 6.81, 14.71], [3.14, 9.08, 16.09], [0.0, 6.81, 16.41], [1.57, 6.81, 17.74], [0.0, 6.88, 19.04], [0.0, 4.57, 19.25], [1.57, 6.85, 20.79], [1.55, 9.12, 21.32], [3.13, 4.41, 22.16], [1.57, 4.03, 23.37], [1.58, 6.2, 24.07], [3.14, 13.63, 6.84], [0.0, 11.36, 7.02], [1.57, 11.35, 8.32], [0.01, 11.35, 9.65], [3.13, 9.08, 10.03], [1.57, 11.35, 11.38], [1.57, 13.62, 11.74], [0.0, 13.62, 13.06], [1.57, 13.62, 14.38], [1.57, 11.35, 14.71], [3.14, 13.62, 16.09], [0.0, 11.35, 16.41], [1.57, 11.35, 17.74], [0.0, 11.35, 19.07], [3.12, 9.11, 19.53], [1.57, 11.35, 20.87], [1.55, 13.59, 21.3], [3.12, 8.86, 22.63], [1.55, 8.53, 23.89], [1.59, 11.36, 24.24], [3.14, 0.01, 6.84], [0.0, 15.89, 7.02], [1.57, 15.89, 8.32], [0.01, 15.89, 9.65], [3.13, 13.62, 10.03], [1.57, 15.89, 11.38], [1.57, 18.16, 11.74], [0.0, 18.16, 13.06], [1.57, 18.16, 14.38], [1.57, 15.89, 14.71], [3.14, 18.16, 16.09], [0.0, 15.89, 16.41], [1.57, 15.89, 17.74], [0.0, 15.83, 19.04], [3.12, 13.59, 19.52], [1.57, 15.85, 20.78], [1.56, 18.07, 20.89], [3.12, 13.8, 22.62], [1.55, 14.08, 23.89], [1.56, 16.43, 24.04], [1.55, 2.59, 46.92], [1.55, 17.25, 46.89], [3.12, 15.96, 46.66], [1.55, 0.84, 46.14], [3.12, 0.86, 45.13], [3.12, 3.83, 44.78], [1.55, 15.98, 43.83], [3.12, 0.71, 43.2], [1.55, 17.67, 43.09], [1.55, 2.18, 43.02], [3.12, 0.91, 41.25], [3.12, 3.63, 41.15], [1.55, 2.42, 41.1], [3.12, 17.41, 40.34], [1.55, 17.46, 39.35], [1.55, 2.25, 39.2], [3.12, 2.3, 38.21], [1.55, 17.3, 37.45], [3.12, 16.08, 37.4], [3.12, 0.65, 37.31], [1.55, 17.55, 35.53], [1.55, 2.11, 35.43], [3.12, 0.9, 35.38], [1.55, 15.89, 34.62], [3.12, 15.94, 33.63], [3.12, 0.73, 33.48], [1.55, 0.78, 32.49], [3.12, 3.67, 31.74], [1.55, 2.46, 31.68], [1.55, 17.29, 31.59], [3.12, 15.98, 29.77], [3.12, 0.49, 29.77], [1.55, 17.45, 29.66], [3.12, 2.22, 29.17], [1.56, 2.25, 28.21], [1.56, 17.32, 27.72], [3.13, 17.35, 26.75], [1.56, 2.24, 26.39], [3.13, 0.98, 26.05], [3.13, 3.49, 26.04], [1.55, 14.69, 46.92], [1.55, 11.19, 46.89], [3.12, 9.91, 46.66], [1.55, 12.95, 46.14], [3.12, 12.96, 45.13], [3.12, 15.94, 44.78], [1.55, 9.92, 43.83], [3.12, 12.81, 43.2], [1.55, 11.62, 43.09], [1.55, 14.28, 43.02], [3.12, 13.01, 41.25], [3.12, 15.74, 41.15], [1.55, 14.52, 41.1], [3.12, 11.36, 40.34], [1.55, 11.41, 39.35], [1.55, 14.36, 39.2], [3.12, 14.41, 38.21], [1.55, 11.24, 37.45], [3.12, 10.03, 37.4], [3.12, 12.76, 37.31], [1.55, 11.49, 35.53], [1.55, 14.22, 35.43], [3.12, 13.0, 35.38], [1.55, 9.84, 34.62], [3.12, 9.89, 33.63], [3.12, 12.84, 33.48], [1.55, 12.89, 32.49], [3.12, 15.78, 31.74], [1.55, 14.56, 31.68], [1.55, 11.24, 31.59], [3.12, 9.96, 29.79], [3.11, 12.68, 29.67], [1.55, 11.47, 29.69], [3.11, 14.35, 28.84], [1.55, 14.36, 27.81], [1.54, 11.28, 27.81], [3.11, 11.32, 26.88], [1.54, 14.23, 25.88], [3.11, 12.89, 25.86], [3.13, 15.74, 25.72], [1.55, 8.64, 46.92], [1.55, 5.14, 46.89], [3.12, 3.86, 46.66], [1.55, 6.89, 46.14], [3.12, 6.91, 45.13], [3.12, 9.89, 44.78], [1.55, 3.87, 43.83], [3.12, 6.76, 43.2], [1.55, 5.57, 43.09], [1.55, 8.23, 43.02], [3.12, 6.96, 41.25], [3.12, 9.68, 41.15], [1.55, 8.47, 41.1], [3.12, 5.31, 40.34], [1.55, 5.36, 39.35], [1.55, 8.31, 39.2], [3.12, 8.36, 38.21], [1.55, 5.19, 37.45], [3.12, 3.98, 37.4], [3.12, 6.7, 37.31], [1.55, 5.44, 35.53], [1.55, 8.17, 35.43], [3.12, 6.95, 35.38], [1.55, 3.79, 34.62], [3.12, 3.84, 33.63], [3.12, 6.79, 33.48], [1.55, 6.84, 32.49], [3.12, 9.73, 31.74], [1.55, 8.51, 31.68], [1.55, 5.18, 31.59], [3.12, 3.96, 29.84], [3.12, 6.64, 29.65], [1.55, 5.44, 29.66], [3.12, 8.32, 28.84], [1.55, 8.34, 27.81], [1.56, 5.25, 27.73], [3.13, 5.29, 26.75], [1.52, 8.43, 25.87], [3.14, 6.9, 25.74], [3.1, 9.76, 25.83]], "relaxed_positions_A": [[3.14, 4.55, 6.84], [0.0, 2.28, 7.02], [1.57, 2.27, 8.32], [0.01, 2.27, 9.65], [3.13, 0.0, 10.03], [1.57, 2.27, 11.38], [1.57, 4.54, 11.74], [0.0, 4.54, 13.06], [1.57, 4.54, 14.38], [1.57, 2.27, 14.71], [3.14, 4.54, 16.09], [0.0, 2.27, 16.41], [1.57, 2.27, 17.74], [3.14, 2.27, 19.03], [3.13, 18.14, 19.26], [1.57, 2.27, 20.75], [1.56, 4.62, 20.89], [3.13, 0.12, 22.19], [1.56, 0.47, 23.45], [3.13, 2.26, 23.91], [3.14, 9.09, 6.84], [0.0, 6.82, 7.02], [1.57, 6.81, 8.32], [0.01, 6.81, 9.65], [3.13, 4.54, 10.03], [1.57, 6.81, 11.38], [1.57, 9.08, 11.74], [0.0, 9.08, 13.06], [1.57, 9.08, 14.38], [1.57, 6.81, 14.71], [3.14, 9.08, 16.09], [0.0, 6.81, 16.41], [1.57, 6.81, 17.74], [-0.0, 6.87, 19.05], [-0.0, 4.56, 19.26], [1.57, 6.82, 20.77], [1.56, 9.12, 21.33], [3.13, 4.4, 22.19], [1.56, 4.02, 23.43], [1.57, 6.21, 23.99], [3.14, 13.63, 6.84], [0.0, 11.36, 7.02], [1.57, 11.35, 8.32], [0.01, 11.35, 9.65], [3.13, 9.08, 10.03], [1.57, 11.35, 11.38], [1.57, 13.62, 11.74], [0.0, 13.62, 13.06], [1.57, 13.62, 14.38], [1.57, 11.35, 14.71], [3.14, 13.62, 16.09], [0.0, 11.35, 16.41], [1.57, 11.35, 17.74], [-0.0, 11.35, 19.08], [3.13, 9.09, 19.5], [1.57, 11.35, 20.83], [1.56, 13.58, 21.32], [3.12, 8.88, 22.64], [1.56, 8.55, 23.9], [1.57, 11.35, 24.19], [3.14, 0.01, 6.84], [0.0, 15.89, 7.02], [1.57, 15.89, 8.32], [0.01, 15.89, 9.65], [3.13, 13.62, 10.03], [1.57, 15.89, 11.38], [1.57, 18.16, 11.74], [0.0, 18.16, 13.06], [1.57, 18.16, 14.38], [1.57, 15.89, 14.71], [3.14, 18.16, 16.09], [0.0, 15.89, 16.41], [1.57, 15.89, 17.74], [-0.0, 15.83, 19.05], [3.13, 13.6, 19.49], [1.57, 15.87, 20.77], [1.56, 18.08, 20.9], [3.12, 13.78, 22.63], [1.56, 14.06, 23.91], [1.56, 16.43, 23.97], [1.56, 2.59, 46.9], [1.55, 17.24, 46.88], [3.12, 15.96, 46.64], [1.56, 0.84, 46.13], [3.12, 0.85, 45.11], [3.12, 3.83, 44.77], [1.56, 15.97, 43.81], [3.12, 0.71, 43.19], [1.55, 17.67, 43.08], [1.55, 2.17, 43.0], [3.12, 0.91, 41.23], [3.12, 3.63, 41.13], [1.55, 2.42, 41.08], [3.12, 17.41, 40.32], [1.56, 17.46, 39.33], [1.55, 2.25, 39.18], [3.12, 2.3, 38.19], [1.56, 17.29, 37.43], [3.12, 16.08, 37.38], [3.12, 0.65, 37.29], [1.55, 17.54, 35.51], [1.55, 2.11, 35.41], [3.12, 0.9, 35.36], [1.56, 15.89, 34.61], [3.12, 15.94, 33.61], [3.12, 0.73, 33.47], [1.55, 0.78, 32.47], [3.12, 3.67, 31.72], [1.56, 2.46, 31.66], [1.56, 17.29, 31.57], [3.12, 15.99, 29.76], [3.12, 0.5, 29.77], [1.56, 17.46, 29.63], [3.13, 2.22, 29.13], [1.56, 2.25, 28.19], [1.56, 17.32, 27.72], [3.13, 17.35, 26.72], [1.56, 2.25, 26.36], [3.13, 0.99, 26.08], [3.13, 3.49, 26.06], [1.56, 14.69, 46.9], [1.55, 11.19, 46.88], [3.12, 9.91, 46.64], [1.56, 12.94, 46.13], [3.12, 12.96, 45.11], [3.12, 15.94, 44.77], [1.56, 9.92, 43.81], [3.12, 12.81, 43.19], [1.55, 11.62, 43.08], [1.55, 14.28, 43.0], [3.12, 13.01, 41.23], [3.12, 15.73, 41.13], [1.55, 14.52, 41.08], [3.12, 11.36, 40.32], [1.56, 11.41, 39.33], [1.55, 14.36, 39.18], [3.12, 14.41, 38.19], [1.56, 11.24, 37.43], [3.12, 10.03, 37.38], [3.12, 12.75, 37.29], [1.55, 11.49, 35.51], [1.55, 14.22, 35.41], [3.12, 13.0, 35.36], [1.56, 9.84, 34.61], [3.12, 9.89, 33.61], [3.12, 12.84, 33.47], [1.55, 12.89, 32.47], [3.12, 15.78, 31.72], [1.56, 14.56, 31.66], [1.56, 11.24, 31.57], [3.12, 9.96, 29.78], [3.12, 12.69, 29.68], [1.55, 11.48, 29.68], [3.12, 14.35, 28.82], [1.55, 14.36, 27.81], [1.55, 11.29, 27.81], [3.12, 11.32, 26.87], [1.55, 14.23, 25.86], [3.12, 12.9, 25.88], [3.13, 15.72, 25.73], [1.56, 8.64, 46.9], [1.55, 5.14, 46.88], [3.12, 3.86, 46.64], [1.56, 6.89, 46.13], [3.12, 6.91, 45.11], [3.12, 9.88, 44.77], [1.56, 3.87, 43.81], [3.12, 6.76, 43.19], [1.55, 5.56, 43.08], [1.55, 8.23, 43.0], [3.12, 6.96, 41.23], [3.12, 9.68, 41.13], [1.55, 8.47, 41.08], [3.12, 5.31, 40.32], [1.56, 5.36, 39.33], [1.55, 8.3, 39.18], [3.12, 8.35, 38.19], [1.56, 5.19, 37.43], [3.12, 3.98, 37.38], [3.12, 6.7, 37.29], [1.55, 5.44, 35.51], [1.55, 8.16, 35.41], [3.12, 6.95, 35.36], [1.56, 3.79, 34.61], [3.12, 3.84, 33.61], [3.12, 6.78, 33.47], [1.55, 6.83, 32.47], [3.12, 9.72, 31.72], [1.56, 8.51, 31.66], [1.56, 5.18, 31.57], [3.12, 3.96, 29.82], [3.12, 6.65, 29.65], [1.56, 5.44, 29.63], [3.12, 8.32, 28.82], [1.55, 8.34, 27.81], [1.56, 5.27, 27.72], [3.13, 5.29, 26.72], [1.55, 8.43, 25.85], [3.13, 6.92, 25.75], [3.12, 9.76, 25.85]], "largest_force_eV_per_A": 0.056}, "notes_on_the_results": {"warnings": ["The slab of Ga₂O₃ carries a field, by which its levels are put 0.16 eV lower at the interface than in its middle. The values are less sure for that.", "The joined cell has rearranged, moving an atom of Na in Na₂PtO₂ by 1.6 Å, and another search could end elsewhere."]}, "run_times": ["structure search with the learned potential PET-MAD and D3 (200 atoms): 648 s on 16 vCPUs (AMD EPYC).", "r²SCAN+rVV10 potentials and edges of a bulk crystal in our DFT code, 2 runs (5 to 10 atoms): 5 to 6 s each on 16 vCPUs (AMD EPYC).", "HSE06 band edges of a bulk crystal in our DFT code, 2 runs (5 to 10 atoms): 7 to 10 s each on 16 vCPUs (AMD EPYC).", "r²SCAN+rVV10 relaxation of a slab in our DFT code, 3 runs (80 to 200 atoms): 167 to 905 s each on 16 vCPUs (Intel Xeon).", "r²SCAN+rVV10 single point of a slab in our DFT code, 3 runs (80 to 200 atoms): 59 to 370 s each on 16 vCPUs (AMD EPYC, Intel Xeon)."]}